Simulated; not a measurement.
{"formula": "Sr2Cu2NpSe5", "space_group": "C2/m", "property": "magnetic ordering temperature, exchange couplings and magnons", "method": {"name": "r²SCAN+rVV10 fit to collinear orders' energies, with a classical Monte Carlo", "program": "The DFT code and UppASD 6.0.2", "known_error": "Our tests had too few crystals with such spins to give its error."}, "notes": ["These values belong to the calculated collinear order, which may well not be the real one, and another order would have others.", "The couplings are from the energies of collinear orders, with the relaxed crystal held. 14 runs were made, in cells of up to 40 atoms. The k-meshes have 24 to 60 points.", "The Curie–Weiss temperature is much rougher than an ordering temperature, and can have the wrong sign where couplings compete.", "With the same couplings, quantum spins S would have mean-field and Curie–Weiss temperatures (S + 1)/S times as large as these classical ones.", "The remaining notes are on the crystal's structure and ground state.", "A partly filled 5f shell has several states in r²SCAN, and a calculation can end in one that is up to 0.1 eV per atom above the lowest, with another gap and another ranking of the magnetic orders.", "The ground state's moments on neptunium are the spins alone, without the orbital moments that spin–orbit coupling brings. The real moments on neptunium, and their order, may be quite different, or they may vanish.", "r²SCAN puts the filled 5f levels of neptunium too high and the empty ones too low, so the real gap may be much wider than r²SCAN's.", "r²SCAN+rVV10 can choose the wrong magnetic order, or give one to a crystal that really has none."], "caution": "Some of these results are doubtful; see the notes after them.", "structure": {"cell": {"a": 13.534, "b": 4.125, "c": 9.609, "beta": 116.27}, "sites": [["Sr", "4i", 0.171, 0, 0.7001], ["Cu", "4i", 0.4423, 0, 0.7061], ["Np", "2a", 0, 0, 0], ["Se", "2d", 0, 0.5, 0.5], ["Se", "4i", 0.1581, 0, 0.3117], ["Se", "4i", 0.3796, 0, 0.0669]], "relaxed_in": "r²SCAN+rVV10", "starting_structure": "a guess, made by putting other elements into a structure that a learned potential had relaxed, and scaling its cell"}, "values": {"neel_temperature_K": null}, "ground_state": {"method": "r²SCAN+rVV10", "program": "dft", "energy_above_hull_meV_per_atom": 0, "magnetic_order": "antiferromagnetic"}, "notes_on_the_results": {"notes": ["The fit is too poor for any of the figures below to be given as a value. Such a misfit comes from couplings of more than two spins, from orbitals that are filled differently in different orders, or from longer couplings than could be fitted.", "They are fitted to E = −Σ J e·e over pairs of unit vectors, so a positive J favours parallel spins. There are 4 couplings, out to 9.2 Å, which take in those of longer bonds. Of the couplings, 2 are too small to tell from none, and taken as none. The fit misses the energies by 0.83 meV per spin, where those energies span 6.1 meV per spin. The spins are Np 3.0 μB, by the orders' net moments. Spin–orbit coupling is left out, and the functional describes the f moments of Np badly, so what follows may be far from the truth.", "The chief couplings in meV, each with the first atom's number of such neighbours and how their spins lie: Np–Np −2.30 (2 at 4.13 Å, opposed), −0.43 (4 at 7.07 Å, half opposed).", "All of one atom's couplings add up to: Np +4.61 meV. In such a sum each counts as positive where it favours this order. In the model, parallel spins lie 5.5 meV per spin above this order, with the structure held.", "Cooled in UppASD, the model ends in a spiral or canted state, 0.04 meV per spin below this order. That gain is 1.6% of the cooled state's energy. In that state the Np–Np pairs at 7.07 Å that are parallel in this order have a mean cosine of 0.00, and the Np–Np pairs at 7.07 Å that are opposed in this order have a mean cosine of −0.17. The gain is under twice what the fit misses its own energies by, so it doesn't show which state is really lower.", "In a classical Monte Carlo (UppASD) the cooled state orders at 2.0 K, against 18 K in mean field. That state isn't the collinear order that was calculated. In one direction its order has next to no stiffness, since its layers or chains are hardly coupled or since couplings cancel, and a lone layer or chain of such spins never quite orders. So the Monte Carlo's figure is only an estimate: the temperature at which the order spreads across the finite sample that was simulated, or across one of its layers. Whether and where the real crystal orders would depend on its anisotropy and on quantum fluctuations, which are left out. The Curie–Weiss temperature is −24 K for these classical spins."]}, "run_times": {"this_property": ["r²SCAN+rVV10 single point, 13 runs (spin-polarised): from 83 s (20 atoms, 48 k-points) to 19 min (40 atoms, 24 k-points) on 16 vCPUs, summing to 93 min.", "r²SCAN+rVV10 single point (40 atoms, 24 k-points, spin-polarised): 22 min on 32 vCPUs (Intel Xeon).", "UppASD, classical Heisenberg Monte Carlo temperature scan with the model's ground state (2 spins and 6 couplings per cell, supercells of some thousands of spins): 43 s on 16 vCPUs (AMD EPYC).", "Together these used 37 vCPU-hours."]}}